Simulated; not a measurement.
{"formula": "CsCaBr3", "space_group": "I4/mcm", "property": "effective masses", "method": {"name": "r²SCAN+rVV10 without spin–orbit coupling or phonons, as the bare bands' conductivity masses, averaged over each edge's carriers at 300 K", "program": "The DFT code and BoltzTraP2 26.3.1", "known_error": "In our tests against HSE06 with spin–orbit coupling, r²SCAN's mean masses were 8% off for the electrons of 12 semiconductors and 13% off for the holes of nine, which were mostly too light."}, "notes": ["A carrier's mass is the harmonic mean over directions.", "The distance to the next band is the least at one k-point, among the states within 0.1 eV of the edge.", "Coordinates of k are in the reciprocal axes of the conventional cell.", "The remaining notes are on the crystal's structure and ground state.", "The gap of a halide in r²SCAN+rVV10 is typically 25 to 35% too narrow, by our tests."], "caution": "Some of these results are doubtful; see the notes after them.", "values": {"electron_mass_mₑ": 0.48, "electron_masses_by_direction_mₑ": {"in the ab plane": 0.51, "along c": 0.44}, "electron_density_of_states_mass_mₑ": 0.5, "effective_density_of_conduction_states_at_300_K_per_cm3": 8.8e+18, "conduction_bottom_at": "Γ", "distance_to_the_next_conduction_band_eV": 0.0, "hole_mass_mₑ": 2.0, "hole_masses_by_direction_mₑ": {"in the ab plane": 2.9, "along c": 1.2}, "hole_density_of_states_mass_mₑ": 6.6, "effective_density_of_valence_states_at_300_K_per_cm3": 4.3e+20, "valence_top_at": "zone-boundary point k = (0.5, 0.5, 0)", "distance_to_the_next_valence_band_eV": 0.0}, "structure": {"cell": {"a": 7.928, "c": 11.439}, "sites": [["Cs", "4b", 0, 0.5, 0.25], ["Ca", "4c", 0, 0, 0], ["Br", "4a", 0, 0, 0.25], ["Br", "8h", 0.2099, 0.7099, 0]], "relaxed_in": "r²SCAN+rVV10", "starting_structure": "a guess, made by putting other elements into another crystal's structure, and relaxing or resizing it with learned potentials"}, "ground_state": {"method": "r²SCAN+rVV10", "program": "dft", "energy_above_hull_meV_per_atom": 0, "magnetic_order": "none"}, "notes_on_the_results": {"notes": ["With spin–orbit coupling the valence top is at Γ, so the holes' masses may differ from these."]}, "run_times": {"this_property": ["r²SCAN+rVV10 single point with band energies (10 atoms, 3×3×3 k-mesh, bands at 22 k-points): 12 s on 4 vCPUs (Intel Xeon).", "r²SCAN+rVV10 single point with band energies, 5 runs (10 atoms, 3×3×3 k-mesh): from 7 s (bands at 163 k-points) to 28 s (bands at 320 k-points) on 16 vCPUs, summing to 75 s.", "BoltzTraP2, band interpolation and Boltzmann transport (10 atoms, 10 bands, 531 irreducible k-points): 21 s on 4 vCPUs (AMD EPYC).", "Together these used 22 vCPU-minutes."]}}